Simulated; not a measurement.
{"property": "energy of slip along a plane", "host": "SiC", "host_structure": "zinc-blende", "slip": "slip by 1/2[1 -1 0] on (1 1 1), in the shuffle set", "condition": "10×10²⁰ free electrons per cm³", "series": ["The slip by 1/2[1 -1 0] on (1 1 1), in the shuffle set in zinc-blende SiC, by free carriers"], "definition": "It's the generalised stacking-fault energy: the excess over the perfect crystal, for each unit of area, as the crystal above a plane slips on that below. Its highest value is the unstable fault energy, and isn't a dislocation's Peierls barrier. On the straight path the atoms and the cell relax only along the normal. Its second half mirrors its first. On the free path they also relax sideways, at right angles to the vector. No atom relaxes along the vector, and the plane keeps its smallest cell, so a lower route may exist. The carriers have a uniform background of opposite charge in place of dopants, in the neutral crystal's lattice. The smearing weakens their binding, and a deep level can draw only on the carriers of this short cell.", "method": "r²SCAN, with plane waves and PAW, in a leaning periodic cell of 18 atoms with no vacuum, and one slip plane in its 23 Å. The learned potential PET-MAD mapped 121 shifts, up to 1.1 Å to either side of the straight path, in the unstrained neutral crystal. Its lowest route gave the free path's starts. The plane waves faded out smoothly about a cutoff of 390 eV, with Gaussian smearing of 0.1 eV, and energies are taken to zero width. It was relaxed on 12×12×1 (generalised) k-points, and its energy is on 26×26×2 (generalised). The DFT code's search for lower electronic states ran on each final structure, and included magnetic ones. HSE06, PBEsol and LDA repeated the highest points as single points on r²SCAN's structures, at 390, 390 and 390 eV. The structures were scaled by 1.000 for PBEsol and 0.994 for LDA, which brings the pure host to that functional's own volume. HSE06 took the coarser mesh, and its energies add r²SCAN's change from that to the finer one. There is no spin–orbit coupling, and no vibration or temperature. Neighbours are listed out to 2.30 Å, or to 1.22 times the nearest one's distance if that is more.", "known_errors": "The energy of slip hasn't been checked against measurements. Cells half as long again moved six curves' tops by 0.3% on average. A search on a wider grid, with about four times the points, found no lower unbroken path for any of 20 curves drawn at random. The effect of strain or of carriers hasn't been checked against measurements.", "geometry_r2SCAN": {"vector_in_the_printed_cells_ang": [1.54, -2.668, 0.0], "its_length_ang": 3.08, "gap_between_the_atomic_planes_ang": 1.886}, "straight_path": {"highest_energy_mJ_per_m2": {"r2SCAN": 4072, "HSE06": 4154, "PBEsol": 3688, "LDA": 3804}, "agreement": "The methods agree on the sign. They span 466, or 12% of their mean size.", "its_share_of_the_vector": 0.5, "steepest_slope_r2SCAN_GPa": 42.02, "curve_r2SCAN": {"share_of_the_vector": [0.083, 0.167, 0.25, 0.333, 0.417, 0.5], "energy_mJ_per_m2": [214, 839, 1787, 2849, 3706, 4072], "restoring_stress_GPa": [16.58, 31.55, 41.07, 39.48, 25.41, 0.0], "expansion_along_the_normal_ang": [0.0, 0.01, 0.04, 0.09, 0.14, 0.16], "shortest_distance_across_the_plane_ang": ["Si–C 1.90", "Si–C 1.94", "Si–C 2.03", "Si–C 2.17", "Si–C 2.34", "Si–C 2.51"]}, "at_the_highest_point_r2SCAN": {"on_the_coarser_mesh_mJ_per_m2": 4073, "nearest_inequivalent_atoms": [{"element": "Si", "height_ang": -3.55, "neighbours_ang": "1 C at 1.884, 3 C at 1.889", "bader_charge_e": 2.87}, {"element": "C", "height_ang": -1.67, "neighbours_ang": "1 Si at 1.884, 3 Si at 1.903", "bader_charge_e": -2.84}, {"element": "Si", "height_ang": -0.99, "neighbours_ang": "3 C at 1.903", "bader_charge_e": 2.48}, {"element": "C", "height_ang": 0.99, "neighbours_ang": "3 Si at 1.879", "bader_charge_e": -2.61}, {"element": "Si", "height_ang": 1.6, "neighbours_ang": "3 C at 1.879, 1 C at 1.914", "bader_charge_e": 2.87}, {"element": "C", "height_ang": 3.51, "neighbours_ang": "3 Si at 1.881, 1 Si at 1.914", "bader_charge_e": -2.88}], "cell_ang": [[3.08, 0.0, 0.0], [1.54, 2.668, 0.0], [-0.77, 1.334, 22.796]], "atoms_ang": ["C 1.540 2.668 0.854", "Si 1.540 0.889 1.485", "C 1.540 0.889 3.369", "Si 3.080 1.779 4.003", "C 3.080 1.779 5.884", "Si 1.540 2.668 6.522", "C 1.540 2.668 8.407", "Si 1.540 0.889 9.083", "C 0.770 2.223 11.068", "Si 2.310 3.112 11.675", "C 2.310 3.112 13.589", "Si 2.310 1.334 14.202", "C 2.310 1.334 16.104", "Si 0.770 2.223 16.724", "C 0.770 2.223 18.620", "Si 2.310 3.112 19.243", "C 2.310 3.112 21.135", "Si 2.310 1.334 21.762"]}}, "free_path": {"highest_energy_mJ_per_m2": {"r2SCAN": 3757, "HSE06": 3794, "PBEsol": 3331, "LDA": 3433}, "agreement": "The methods agree on the sign. They span 463, or 13% of their mean size.", "its_share_of_the_vector": 0.5, "curve_r2SCAN": {"share_of_the_vector": [0.083, 0.167, 0.25, 0.333, 0.417, 0.5, 0.583, 0.667, 0.75, 0.833, 0.917], "energy_mJ_per_m2": [213, 821, 1714, 2687, 3456, 3757, 3456, 2687, 1714, 821, 213], "restoring_stress_GPa": [16.4, 30.26, 38.09, 35.77, 22.34, 0.0, -22.34, -35.77, -38.1, -30.26, -16.4], "expansion_along_the_normal_ang": [0.0, 0.01, 0.03, 0.06, 0.08, 0.09, 0.08, 0.06, 0.03, 0.01, 0.0], "move_to_the_side_ang": [-0.02, -0.09, -0.18, -0.29, -0.39, -0.45, -0.39, -0.29, -0.18, -0.09, -0.02], "shortest_distance_across_the_plane_ang": ["Si–C 1.90", "Si–C 1.94", "Si–C 2.02", "Si–C 2.15", "Si–C 2.31", "Si–C 2.49", "Si–C 2.31", "Si–C 2.15", "Si–C 2.02", "Si–C 1.94", "Si–C 1.90"]}, "at_the_highest_point_r2SCAN": {"on_the_coarser_mesh_mJ_per_m2": 3760, "nearest_inequivalent_atoms": [{"element": "Si", "height_ang": -3.51, "neighbours_ang": "1 C at 1.881, 3 C at 1.889", "bader_charge_e": 2.87}, {"element": "C", "height_ang": -1.62, "neighbours_ang": "1 Si at 1.870, 1 Si at 1.881, 2 Si at 1.914", "bader_charge_e": -2.85}, {"element": "Si", "height_ang": -0.96, "neighbours_ang": "1 C at 1.870, 2 C at 1.914", "bader_charge_e": 2.53}, {"element": "C", "height_ang": 0.96, "neighbours_ang": "1 Si at 1.871, 2 Si at 1.892", "bader_charge_e": -2.64}, {"element": "Si", "height_ang": 1.58, "neighbours_ang": "1 C at 1.871, 2 C at 1.892, 1 C at 1.908", "bader_charge_e": 2.87}, {"element": "C", "height_ang": 3.49, "neighbours_ang": "3 Si at 1.883, 1 Si at 1.908", "bader_charge_e": -2.89}], "cell_ang": [[3.08, 0.0, 0.0], [1.54, 2.668, 0.0], [-1.162, 1.108, 22.727]], "atoms_ang": ["C 1.556 2.677 0.892", "Si 1.556 0.898 1.522", "C 1.556 0.898 3.407", "Si 3.096 1.787 4.040", "C 3.096 1.787 5.922", "Si 1.555 2.677 6.560", "C 1.517 2.654 8.441", "Si 1.490 0.861 9.107", "C 0.410 2.015 11.025", "Si 1.937 2.897 11.650", "C 1.937 2.897 13.558", "Si 1.937 1.118 14.176", "C 1.936 1.118 16.074", "Si 0.396 2.007 16.696", "C 0.395 2.007 18.589", "Si 1.935 2.896 19.215", "C 1.935 2.896 21.104", "Si 1.935 1.117 21.732"]}}, "perfect_crystal_r2SCAN": {"space_group": "F-43m (216)", "unstrained_cell_to_which_the_indices_refer": {"a_ang": 4.356, "b_ang": 4.356, "c_ang": 4.356, "alpha": 90.0, "beta": 90.0, "gamma": 90.0}, "bulk_modulus_at_fixed_shape_and_sites_GPa": 227, "unstrained_gap_eV": 1.72, "atoms": [{"element": "C", "neighbours_ang": "4 Si at 1.886", "bader_charge_e": -2.9}, {"element": "Si", "neighbours_ang": "4 C at 1.886", "bader_charge_e": 2.88}]}, "run_times": ["r²SCAN relaxation of the perfect crystal, in the DFT code (2 atoms): 8 s on 8 vCPUs (AMD EPYC).", "a search of paths of slip on the learned potential PET-MAD (10 atoms): 26 s on 16 vCPUs (Intel Xeon).", "r²SCAN single points of the perfect crystal, in the DFT code (18 atoms): 63 s on 8 vCPUs (Intel Xeon).", "r²SCAN relaxations and single points along a slip, in the DFT code, 3 runs (18 atoms): 106 to 2,220 s each on 16 vCPUs (AMD EPYC, Intel Xeon).", "HSE06 single points on r²SCAN's structures, in the DFT code (18 atoms): 334 s on 16 vCPUs (Intel Xeon).", "PBEsol search for the perfect crystal's volume, in the DFT code (2 atoms): 3 s on 8 vCPUs (AMD EPYC).", "PBEsol single points on r²SCAN's structures, in the DFT code (18 atoms): 644 s on 16 vCPUs (Intel Xeon).", "LDA search for the perfect crystal's volume, in the DFT code (2 atoms): 4 s on 8 vCPUs (AMD EPYC).", "LDA single points on r²SCAN's structures, in the DFT code (18 atoms): 118 s on 16 vCPUs (Intel Xeon)."]}